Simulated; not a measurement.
{"formula": "WTe3", "space_group": "P2_1/c", "property": "orbital make-up of the electronic states", "method": {"name": "r²SCAN+rVV10, with Löwdin's projections of the states", "program": "our DFT code", "known_error": "In our tests on 61 crystals, our DFT code and VASP agreed within 0.05 eV on a centre and 1 point on a share nine times in ten, but another choice of orbitals often changes a share by 10 to 60% of itself, and typically moves a centre by 0.1 eV, or by 0.3 for an early metal's d and 0.7 for a metal's p."}, "notes": ["Our DFT code projects the states on free atoms' orbitals, made orthogonal by Löwdin's method, and our own script averages over energy, so counts and shares are approximate.", "A shell's centre is the mean energy of the middle 80% of its filled states, over all its element's atoms, and its marks are the means around their 10% and 90% points. Its count includes its share of the bonds, so a formally empty shell has one too.", "Energies are from the Fermi level, and states are counted down to −17 eV. A shell may have gaps between its marks, so its centre is a mean and needn't be a level. Weight in a distant band can pull a mark far out, and the centre too.", "Densities of states are of both spins, and are converged to about 5%, except beside narrow peaks and in dips. Those at the Fermi level are averaged over about 0.1 eV, so beside a steep edge they take in its tail.", "The rest of the states lies in shells that aren't named, such as most elements' outer s, or in no orbital, as between the atoms. Most metals' empty p shells aren't projected on, so their neighbours' counts and shares take in part of that weight.", "These states are calculated without spin–orbit coupling, which would split Te 5p and W 5d."], "values": {"filled_shells": {"W 5d": {"electrons_per_atom": 5.2, "centre_eV": -2.7, "lower_mark_eV": -6.6, "upper_mark_eV": -0.7}, "Te 5s": {"electrons_per_atom": 1.8, "centre_eV": -11.77, "lower_mark_eV": -13.4, "upper_mark_eV": -7.2}, "Te 5p": {"electrons_per_atom": 4.1, "centre_eV": -3.53, "lower_mark_eV": -6.4, "upper_mark_eV": -1.2}}, "states_at_the_fermi_level_per_eV_per_atom": 0.26, "mean_states_per_eV_per_atom_in_ranges_from_the_fermi_level": {"−1.5 to 0 eV": 0.51, "−0.3 to 0 eV": 0.31, "0 to 0.3 eV": 0.44, "0 to 1.5 eV": 0.44}, "shares_at_the_fermi_level_percent": {"Te 5p": 47, "W 5d": 47, "Te 5s": 2, "the rest": 3}, "states_at_the_fermi_level_per_eV_per_atom_of_its_element": {"W 5d": 0.5, "Te 5s": 0.008, "Te 5p": 0.17}}, "structure": {"cell": {"a": 8.12, "b": 10.859, "c": 11.233, "beta": 116.13}, "sites": [["W", "4e", 0.0036, -0.0093, 0.1363], ["W", "4e", 0.0311, 0.7369, 0.5186], ["Te", "4e", 0.1752, 0.127, 0.7253], ["Te", "4e", 0.1771, 0.1209, 0.386], ["Te", "4e", 0.2707, 0.1014, 0.0913], ["Te", "4e", 0.2752, 0.5643, 0.0901], ["Te", "4e", 0.2822, 0.6551, 0.4412], ["Te", "4e", 0.2884, 0.6656, 0.7552]], "relaxed_in": "r²SCAN+rVV10", "starting_structure": "a guess, made by putting other elements into another crystal's structure, and relaxing or resizing it with learned potentials"}, "ground_state": {"method": "r²SCAN+rVV10", "program": "our DFT code", "energy_above_hull_meV_per_atom": 79, "magnetic_order": "none"}, "notes_on_the_results": {"notes": ["Within 1.5 eV of the Fermi level the density of states, per eV and atom and averaged over about 0.1 eV, is highest (0.75) at the lower end of that range. Within 1.5 eV of the Fermi level it is lowest (0.17) at −0.35 eV."]}, "run_times": {"this_property": ["Our DFT code, r²SCAN+rVV10 single point with density of states (32 atoms, 80 k-points, 378-point k-mesh for the density of states): 7.3 min on 16 vCPUs (AMD EPYC)."]}}